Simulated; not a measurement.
{"formula": "K3YIr2O9", "space_group": "P6_3/mmc", "property": "magnetic ordering temperature, exchange couplings and magnons", "method": {"name": "r²SCAN linear response, with a classical Monte Carlo", "program": "The DFT code and UppASD 6.0.2"}, "notes": ["The spins are turned slightly, with all the electrons free to relax, and the energy is mapped on E = −Σ J e·e over pairs of unit vectors, so a positive J favours parallel spins.", "The magnons are from linear spin-wave theory without anisotropy.", "The Curie–Weiss temperature is much rougher than an ordering temperature, and can have the wrong sign where couplings compete.", "A coupling's neighbours are the number of such pairs that an atom of its first site has, on average.", "With the same couplings, quantum spins S would have mean-field and Curie–Weiss temperatures (S + 1)/S times as large as these classical ones.", "An element's sites are numbered as they come in the structure.", "The values leave out spin–orbit coupling.", "The remaining notes are on the crystal's structure and ground state.", "With spin–orbit coupling a gap in r²SCAN is usually too narrow, so it needn't be nearer the real one than the gap without.", "The magnetic orders were compared without spin–orbit coupling, which is strong on Ir, and can change which is lowest.", "r²SCAN can choose the wrong magnetic order, or give one to a crystal that really has none."], "caution": "Some of these results are doubtful; see the notes after them.", "structure": {"cell": {"a": 5.919, "c": 14.519}, "sites": [["K", "2b", 0, 0, 0.25], ["K", "4f", "1/3", "2/3", 0.1065], ["Y", "2a", 0, 0, 0], ["Ir", "4f", "1/3", "2/3", 0.6542], ["O", "6h", 0.5273, 0.0546, 0.25], ["O", "12k", 0.1783, 0.3566, 0.5867]], "relaxed_in": "r²SCAN", "starting_structure": "a guess, made by putting other elements into another crystal's structure, and relaxing or resizing it with learned potentials"}, "values": {"neel_temperature_K": null, "mean_field_temperature_K": 508, "curie_weiss_temperature_K": -664, "model_keeps_the_order": true, "magnon_bandwidth_meV": 139, "fastest_magnon_speed_km_per_s": 77, "slowest_magnon_speed_km_per_s": 5.7, "mean_spins_with_what_they_induce_μB": {"Ir": 2.4}, "chief_couplings": [{"pair": "Ir–Ir", "distance_Å": 2.78, "neighbours": 1, "spins": "opposed", "J_meV": -79.4}, {"pair": "Ir–Ir", "distance_Å": 5.63, "neighbours": 3, "spins": "opposed", "J_meV": -23.1}, {"pair": "Ir–Ir", "distance_Å": 5.92, "neighbours": 6, "spins": "parallel", "J_meV": -4.6}, {"pair": "Ir–Ir", "distance_Å": 8.02, "neighbours": 6, "spins": "parallel", "J_meV": 1.5}]}, "ground_state": {"method": "r²SCAN", "program": "dft", "energy_above_hull_meV_per_atom": 0, "magnetic_order": "antiferromagnetic"}, "notes_on_the_results": {"notes": ["In this calculation it is an insulator. The moment on O2 (0.30 μB) counts as induced, and not as a spin. Induced moments are by Hirshfeld's partitioning.", "All of one atom's couplings add up to: Ir +131 meV. In such a sum each counts as positive where it favours this order. The model fades them out between 7 and 14 Å, and each sum is of the faded ones, though the chief couplings are given whole. In the model, parallel spins lie 151 meV per spin above this order, with the structure held.", "In the model this order is stable against every small turn, so no spiral, canting or other order lies lower.", "In a classical Monte Carlo (UppASD) it orders at 167 K, against 508 K in mean field. In two directions or three the order has next to no stiffness against a slow twist, since its couplings are weak there, or cancel. The Monte Carlo's figure then rests on what little holds the order together, and on the shape of the sample that was simulated, so it isn't given as a value. Whether and where the real crystal orders would also depend on quantum fluctuations and on the anisotropy, which is left out.", "The response is on a k-mesh of 108 points, with a smearing of 0.05 eV.", "The remaining notes are on the crystal's structure and ground state.", "Without a U, the gap in r²SCAN of a compound with moments on an open d shell can be several times too narrow."]}, "run_times": {"this_property": ["r²SCAN single point (30 atoms, 50 k-points, spin-polarised, light settings): 22 s on 4 vCPUs (AMD EPYC).", "r²SCAN single point with exchange couplings (30 atoms, 108 k-points, spin-polarised): 12 min on 16 vCPUs (Intel Xeon).", "UppASD, classical Heisenberg Monte Carlo temperature scan with the model's ground state and spin waves (4 spins and 196 couplings per cell, supercells of some thousands of spins): 73 s on 2 vCPUs (AMD EPYC).", "Together these used 3.4 vCPU-hours."]}}